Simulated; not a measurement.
{"material": "P6₃/mmc Be(0001) on I4₁/a BaAu₂O₄(110)", "family": "metals on semiconductors and insulators", "design": {"substrate": "BaAu2O4", "film": "Be", "fit": 1}, "method": "One abrupt interface between two stoichiometric slabs in vacuum, at 0 K, with the film strained to the substrate. Indices are on the axes of each space group's standard setting. Each crystal was relaxed beforehand in r²SCAN+rVV10 in VASP. The learned potential PET-MAD ranked its faces and endings, and with D3 chose the arrangement, and but for magnetic metals and some other magnets set the film's thinning and inner displacements and each slab's far face, which DFT holds as they are. r²SCAN+rVV10 in our DFT code (PAW, 480 eV, dipole correction) relaxed up to 6 Å on each side of the interface, and the same atoms of each slab alone, for up to three pairs of endings. The values are those of the pair with the highest work of separation less the cost of its two cuts, which is the potential's less what the bare slabs gain in DFT. Band edges are those of the unstrained bulk crystals in HSE06, plus any spin–orbit shift from r²SCAN in VASP, lined up by the atoms' potentials in each slab's middle, and followed to the interface along any field there.", "check_against_measurements": {"summary": "The barriers were compared with published measurements on 249 pairs, whatever face was measured and with a pair's two barriers related by its measured gap, and were 0.45 eV off for electrons and 0.53 for holes (root mean square), with the largest misses on wide gaps. Their differences between two substrates under one metal beat predicting none, though for electrons only narrowly without the gaps of over 5 eV, but those between two metals on one substrate didn't: they were 0.44 eV off against 0.38, though 70% of those measured at 0.2 eV or more had the right sign. The works were compared with those of 62 pairs, mostly from liquid drops on ceramics or glass and then raised by 28% (the median by which the solid metals' calculated surface energies exceed their liquids' measured surface tensions), and were 0.76 J/m² too high on average, most of all on nitrides, SiC and diamond, and their differences were worse than predicting none (1.04 against 0.54 J/m²). The dipole is unchecked. Where two metals' barriers were calculated to differ by 0.65 eV or more, the measured difference was typically a third of that, so a ranking of metals is the calculation's, and may not hold in real contacts. The 25 electron barriers that were calculated at 0.6 eV or less, with 1.5 eV or more for holes, were 0.5 eV too low on average. About a fifth of the library was added after this comparison: most of its magnets, ordered alloys and semimetals, every crystal of over 24 atoms, and those with Pr, Nd or a noble gas. Eleven electron barriers with those metals, seven of them Cr's, were then 0.77 eV off, or 0.43 without Cr on BN, which was 2.2 eV too low. Three more were stopped unfinished.", "properties": {"electron barrier": {"bar": "missed, with an error in a change of substrate of 0.63 eV, against a bar of 0.40 and 1.31 for predicting no change", "least_change_taken_as_resolved": "0.65 eV"}, "hole barrier": {"bar": "missed, with an error in a change of substrate of 0.80 eV, against a bar of 0.40 and 1.71 for predicting no change", "least_change_taken_as_resolved": "0.8 eV"}}, "failed": {"a barrier's change between two metals on one substrate": "an error of 0.44 eV, against a bar of 0.40 and 0.38 for predicting no change", "work of separation": "an error in a change of 1.04 J/m², against a bar of 0.45 and 0.54 for predicting no change"}}, "warnings": ["Nothing tests whether the two crystals would react, or whether this interface could be grown. Other faces, endings or oxygen contents can give very different values."], "caution": "Some of these results are doubtful; see the notes after them.", "substrate": {"formula": "BaAu2O4", "space_group": "I4_1/a", "lattice_lengths_A": [6.426, 6.426, 10.284], "face": "(110)", "cells_in_the_ending": 1, "outer_planes_before_relaxing": "Au, O₂ at 0.7 Å, Ba at 1.1 Å, O₂ at 1.6 Å", "hse06_gap_eV": 3.01, "r2scan_rvv10_gap_without_spin_orbit_coupling_eV": 1.83, "spin_orbit_coupling_included": true, "bare_ionisation_energy_eV": 6.93, "bare_electron_affinity_eV": 3.92}, "film": {"formula": "Be", "space_group": "P6_3/mmc", "lattice_lengths_A": [2.261, 2.261, 3.574], "face": "(0001)", "cells_in_the_ending": 1, "outer_planes_before_relaxing": "Be, Be at 1.8 Å", "note": "The lattice lengths are the unstrained crystal's, and the bare levels the strained film's.", "bare_work_function_eV": 5.39}, "fit": "21 cells of Be(0001) on 2 of BaAu₂O₄(110), with [11-20] along [1-11], in 93.5 Å² and 238 atoms; the film is strained by +2.5% and −1.9% in the plane and +0.1% along its normal", "values": {"electron_barrier_eV": 1.42, "hole_barrier_eV": 1.59, "work_of_separation_J_per_m2": 4.55, "shortest_distance_across_A": 1.5, "interface_dipole_eV": 0.05}, "standard_errors": {}, "definitions": {"electron_barrier_eV": "The substrate's conduction edge less the Fermi level.", "hole_barrier_eV": "The Fermi level less the substrate's valence edge.", "work_of_separation_J_per_m2": "The energy to part the interface into two relaxed slabs, with the film still strained.", "shortest_distance_across_A": "The shortest distance between an atom of the substrate and one of the film.", "interface_dipole_eV": "How far joining raises the film's levels against the substrate's, from where a common vacuum level puts them."}, "search": ["the learned potential PET-MAD, with D3's dispersion, relaxed 32 placings, and has a work of separation of 4.52 J/m² for this one", "BaAu₂O₄ ends, before relaxing and in one cell of its face, in Au, O₂ at 0.7 Å, Ba at 1.1 Å, O₂ at 1.6 Å", "Be ends, before relaxing and in one cell of its face, in Be, Be at 1.8 Å"], "other_endings": [], "bonding": "shortest distance across 1.50 Å (Be–O, the film's atom first); contacts within 1.17 times their covalent radii and 0.7 Å of both atoms' shortest: Be–O 17.1 per nm² at 1.50–1.64 Å, Be–Au 5.4 per nm² at 2.22–2.48 Å", "structure": {"cell_A": [[6.862, 0.0, 0.0], [-1.689, 13.619, 0.0], [0.0, 0.0, 43.2]], "symbols": "Au O O Ba O O Au Au O O Ba O O Au Au O O Ba O O Au Au O O Ba O O Au Au O O Ba O O Au Au O O Ba O O Au Au O O Ba O O Au Au O O Ba O O Au Au O O Ba O O Au Au O O Ba O O Au Au O O Ba O O Au Au O O Ba O O Au Au O O Ba O O Au Au O O Ba O O Au Au O O Ba O O Au Au O O Ba O O Au Be Be Be Be Be Be Be Be Be Be Be Be Be Be Be Be Be Be Be Be Be Be Be Be Be Be Be Be Be Be Be Be Be Be Be Be Be Be Be Be Be Be Be Be Be Be Be Be Be Be Be Be Be Be Be Be Be Be Be Be Be Be Be Be Be Be Be Be Be Be Be Be Be Be Be Be Be Be Be Be Be Be Be Be Be Be Be Be Be Be Be Be Be Be Be Be Be Be Be Be Be Be Be Be Be Be Be Be Be Be Be Be Be Be Be Be Be Be Be Be Be Be Be Be Be Be", "substrate_atoms": 112, "positions_from_the_learned_potential_A": [[3.12, 5.54, 7.3], [4.77, 0.61, 7.4], [3.66, 3.67, 7.53], [6.11, 3.21, 7.93], [5.95, 5.92, 8.58], [1.51, 4.97, 8.4], [3.46, 13.6, 9.3], [-0.03, 13.52, 9.16], [0.83, 1.65, 9.71], [3.37, 0.7, 9.93], [2.93, 3.36, 10.18], [5.73, 3.3, 10.65], [4.4, 5.72, 11.01], [6.64, 1.68, 11.43], [6.22, 5.07, 11.47], [1.19, 4.46, 12.01], [0.71, 0.07, 12.2], [3.43, 0.0, 12.57], [3.01, 2.68, 12.96], [5.55, 1.67, 13.12], [1.29, 3.4, 13.71], [4.72, 3.4, 13.71], [3.9, 5.14, 14.3], [-0.42, 4.13, 14.46], [0.0, 0.0, 14.84], [1.86, 6.72, 15.23], [1.4, 2.31, 15.39], [2.8, 5.11, 15.98], [3.22, 1.7, 15.98], [5.04, 1.1, 16.57], [3.73, 3.5, 16.73], [-0.42, 3.4, 17.11], [6.02, 6.08, 17.5], [1.7, 5.08, 17.66], [5.15, -0.0, 18.25], [1.72, 0.0, 18.25], [0.89, 1.73, 18.84], [3.43, 0.73, 19.0], [2.99, 3.43, 19.37], [5.7, 3.28, 19.76], [4.41, 5.7, 19.91], [6.63, 1.69, 20.5], [-0.62, 5.08, 20.47], [1.16, 4.44, 21.06], [0.69, 0.08, 21.3], [1.63, 13.61, 21.49], [3.06, 2.65, 22.05], [5.46, 1.6, 22.12], [1.36, 3.31, 22.9], [4.77, 3.37, 22.84], [3.97, 5.11, 23.32], [-0.37, 3.94, 23.7], [6.57, 0.1, 23.74], [-0.27, 5.83, 26.07], [-0.21, 1.9, 25.98], [2.78, 2.54, 25.01], [2.27, 12.35, 7.3], [3.92, 7.42, 7.4], [2.82, 10.48, 7.53], [5.27, 10.02, 7.93], [5.1, 12.73, 8.58], [0.67, 11.78, 8.4], [4.3, 6.79, 9.3], [0.81, 6.71, 9.16], [-0.01, 8.46, 9.71], [2.52, 7.51, 9.93], [2.08, 10.17, 10.18], [4.88, 10.11, 10.65], [3.56, 12.53, 11.01], [5.8, 8.49, 11.43], [5.38, 11.88, 11.47], [0.35, 11.27, 12.01], [-0.13, 6.88, 12.2], [2.59, 6.81, 12.57], [2.16, 9.49, 12.96], [4.71, 8.48, 13.12], [0.45, 10.21, 13.71], [3.88, 10.21, 13.71], [3.05, 11.95, 14.3], [-1.26, 10.94, 14.46], [-0.84, 6.81, 14.84], [1.02, 13.53, 15.23], [0.56, 9.12, 15.39], [1.95, 11.92, 15.98], [2.38, 8.51, 15.98], [4.2, 7.91, 16.57], [2.89, 10.31, 16.73], [-1.27, 10.21, 17.11], [5.17, 12.89, 17.5], [0.85, 11.89, 17.66], [4.3, 6.81, 18.25], [0.87, 6.81, 18.25], [0.04, 8.54, 18.84], [2.59, 7.54, 19.0], [2.14, 10.18, 19.44], [4.87, 10.1, 19.85], [3.53, 12.52, 19.95], [-1.01, 8.48, 20.54], [5.37, 11.89, 20.55], [0.32, 11.32, 21.12], [-0.01, 6.86, 21.18], [2.69, 6.72, 21.63], [2.28, 9.47, 22.28], [4.77, 8.37, 22.19], [0.6, 10.18, 23.07], [3.91, 10.22, 23.2], [2.07, 12.29, 25.43], [-1.15, 11.07, 23.86], [5.95, 6.58, 23.65], [-0.54, 13.33, 25.93], [-0.54, 9.72, 26.07], [1.96, 8.81, 25.02], [-0.44, 9.72, 35.9], [5.28, 9.08, 34.08], [-0.43, 9.72, 32.29], [5.29, 9.09, 30.53], [-0.42, 9.75, 28.8], [5.24, 9.02, 26.94], [0.63, 11.67, 35.9], [-0.51, 11.03, 34.08], [0.64, 11.66, 32.29], [-0.5, 11.03, 30.52], [0.63, 11.66, 28.71], [5.48, 10.7, 25.31], [4.14, 9.72, 35.9], [2.99, 9.08, 34.08], [4.15, 9.72, 32.29], [2.99, 9.1, 30.52], [4.15, 9.73, 28.75], [3.1, 9.08, 26.96], [5.2, 11.67, 35.9], [4.06, 11.03, 34.08], [5.21, 11.66, 32.29], [4.06, 11.05, 30.53], [5.24, 11.65, 28.76], [4.09, 10.95, 27.06], [-0.59, 13.61, 35.9], [5.13, 12.97, 34.08], [-0.58, 13.61, 32.29], [5.12, 12.98, 30.53], [-0.6, 13.59, 28.76], [5.19, 12.75, 26.87], [2.16, 1.94, 35.9], [1.02, 1.3, 34.08], [2.17, 1.94, 32.29], [1.02, 1.29, 30.5], [2.13, 1.93, 28.68], [1.19, 1.28, 26.28], [1.85, 9.72, 35.9], [0.71, 9.08, 34.08], [1.86, 9.72, 32.29], [0.72, 9.08, 30.53], [1.84, 9.76, 28.72], [0.7, 9.25, 26.84], [2.92, 11.67, 35.9], [1.77, 11.03, 34.08], [2.92, 11.66, 32.29], [1.78, 11.04, 30.5], [2.9, 11.67, 28.73], [2.84, 11.04, 25.06], [3.98, 13.61, 35.9], [2.84, 12.97, 34.08], [3.99, 13.61, 32.29], [2.84, 12.99, 30.49], [4.03, 13.58, 28.64], [2.89, 12.88, 26.75], [-0.12, 1.94, 35.9], [5.59, 1.3, 34.08], [-0.12, 1.94, 32.29], [5.59, 1.3, 30.52], [-0.11, 1.9, 28.79], [5.52, 1.27, 26.86], [0.94, 3.88, 35.9], [-0.2, 3.25, 34.08], [0.95, 3.88, 32.29], [-0.21, 3.25, 30.49], [0.9, 3.89, 28.66], [-0.26, 3.27, 26.71], [2.01, 5.83, 35.9], [0.86, 5.19, 34.08], [2.01, 5.83, 32.29], [0.88, 5.18, 30.52], [1.99, 5.87, 28.7], [0.96, 5.21, 26.83], [1.69, 13.61, 35.9], [0.55, 12.97, 34.08], [1.7, 13.61, 32.29], [0.56, 12.97, 30.48], [1.67, 13.59, 28.6], [0.94, 13.09, 26.0], [4.45, 1.94, 35.9], [3.31, 1.3, 34.08], [4.46, 1.94, 32.29], [3.3, 1.3, 30.49], [4.48, 1.95, 28.7], [3.39, 1.39, 26.95], [5.52, 3.88, 35.9], [4.37, 3.25, 34.08], [5.52, 3.88, 32.29], [4.37, 3.24, 30.5], [5.54, 3.87, 28.65], [4.28, 3.32, 26.91], [-0.28, 5.83, 35.9], [5.44, 5.19, 34.08], [-0.27, 5.83, 32.29], [5.43, 5.18, 30.52], [-0.28, 5.81, 28.85], [5.35, 5.18, 26.82], [0.78, 7.77, 35.9], [-0.36, 7.14, 34.08], [0.79, 7.77, 32.29], [-0.35, 7.14, 30.52], [0.78, 7.81, 28.68], [-0.4, 7.09, 26.99], [3.23, 3.88, 35.9], [2.08, 3.25, 34.08], [3.24, 3.88, 32.29], [2.08, 3.24, 30.49], [3.21, 3.9, 28.73], [2.1, 3.37, 26.97], [4.29, 5.83, 35.9], [3.15, 5.19, 34.08], [4.3, 5.83, 32.29], [3.15, 5.2, 30.51], [4.33, 5.84, 28.72], [3.16, 5.26, 26.9], [5.36, 7.77, 35.9], [4.22, 7.14, 34.08], [5.37, 7.77, 32.29], [4.22, 7.15, 30.52], [5.39, 7.77, 28.73], [4.16, 7.16, 26.99], [3.07, 7.77, 35.9], [1.93, 7.14, 34.08], [3.08, 7.77, 32.29], [1.92, 7.14, 30.51], [3.07, 7.8, 28.76], [2.02, 7.24, 26.91]], "relaxed_positions_A": [[3.12, 5.54, 7.3], [4.77, 0.61, 7.4], [3.66, 3.67, 7.53], [6.11, 3.21, 7.93], [5.95, 5.92, 8.58], [1.51, 4.97, 8.4], [3.46, 13.6, 9.3], [-0.03, 13.52, 9.16], [0.83, 1.65, 9.71], [3.37, 0.7, 9.93], [2.93, 3.36, 10.18], [5.73, 3.3, 10.65], [4.4, 5.72, 11.01], [6.64, 1.68, 11.43], [6.22, 5.07, 11.47], [1.19, 4.46, 12.01], [0.71, 0.07, 12.2], [3.43, 0.0, 12.57], [3.01, 2.68, 12.96], [5.55, 1.67, 13.12], [1.29, 3.4, 13.71], [4.72, 3.4, 13.71], [3.9, 5.14, 14.3], [-0.42, 4.13, 14.46], [0.0, 0.0, 14.84], [1.86, 6.72, 15.23], [1.4, 2.31, 15.39], [2.8, 5.11, 15.98], [3.22, 1.7, 15.98], [5.04, 1.1, 16.57], [3.73, 3.5, 16.73], [-0.42, 3.4, 17.11], [6.02, 6.08, 17.5], [1.7, 5.08, 17.66], [5.15, 0.0, 18.25], [1.72, 0.0, 18.25], [0.89, 1.73, 18.84], [3.43, 0.73, 19.0], [2.99, 3.42, 19.38], [5.68, 3.28, 19.75], [4.4, 5.7, 19.91], [6.63, 1.68, 20.49], [-0.63, 5.07, 20.46], [1.14, 4.44, 21.02], [0.69, 0.07, 21.27], [1.63, 13.58, 21.48], [3.0, 2.59, 22.03], [5.46, 1.58, 22.12], [1.31, 3.25, 22.88], [4.71, 3.32, 22.81], [3.85, 5.01, 23.34], [-0.42, 3.96, 23.62], [6.58, 0.03, 23.66], [-0.25, 5.78, 26.05], [-0.2, 1.98, 25.93], [2.82, 2.76, 25.02], [2.27, 12.35, 7.3], [3.92, 7.42, 7.4], [2.82, 10.48, 7.53], [5.27, 10.02, 7.93], [5.1, 12.73, 8.58], [0.67, 11.78, 8.4], [4.3, 6.79, 9.3], [0.81, 6.71, 9.16], [-0.01, 8.46, 9.71], [2.52, 7.51, 9.93], [2.08, 10.17, 10.18], [4.88, 10.11, 10.65], [3.56, 12.53, 11.01], [5.8, 8.49, 11.43], [5.38, 11.88, 11.47], [0.35, 11.27, 12.01], [-0.13, 6.88, 12.2], [2.59, 6.81, 12.57], [2.16, 9.49, 12.96], [4.71, 8.48, 13.12], [0.45, 10.21, 13.71], [3.88, 10.21, 13.71], [3.05, 11.95, 14.3], [-1.26, 10.94, 14.46], [-0.84, 6.81, 14.84], [1.02, 13.53, 15.23], [0.56, 9.12, 15.39], [1.95, 11.92, 15.98], [2.38, 8.51, 15.98], [4.2, 7.91, 16.57], [2.89, 10.31, 16.73], [-1.27, 10.21, 17.11], [5.17, 12.89, 17.5], [0.85, 11.89, 17.66], [4.3, 6.81, 18.25], [0.87, 6.81, 18.25], [0.04, 8.54, 18.84], [2.59, 7.54, 19.0], [2.14, 10.17, 19.44], [4.85, 10.08, 19.83], [3.52, 12.5, 19.93], [-1.04, 8.47, 20.54], [5.36, 11.88, 20.52], [0.3, 11.32, 21.09], [-0.07, 6.85, 21.21], [2.61, 6.68, 21.61], [2.2, 9.35, 22.33], [4.72, 8.38, 22.18], [0.51, 10.11, 23.05], [3.83, 10.18, 23.18], [1.99, 12.21, 25.58], [-1.24, 11.01, 23.82], [5.83, 6.53, 23.64], [-0.51, 13.43, 25.91], [-0.51, 9.79, 26.07], [1.91, 8.74, 24.99], [-0.41, 9.75, 35.96], [5.31, 9.12, 34.14], [-0.4, 9.75, 32.35], [5.31, 9.12, 30.58], [-0.39, 9.77, 28.84], [5.29, 9.04, 26.95], [0.66, 11.7, 35.96], [-0.49, 11.06, 34.14], [0.67, 11.7, 32.35], [-0.47, 11.06, 30.55], [0.66, 11.68, 28.73], [5.43, 10.66, 25.28], [4.17, 9.75, 35.96], [3.02, 9.12, 34.14], [4.17, 9.75, 32.35], [3.02, 9.13, 30.54], [4.19, 9.78, 28.77], [3.15, 9.11, 26.89], [5.23, 11.7, 35.96], [4.09, 11.06, 34.14], [5.24, 11.7, 32.35], [4.1, 11.08, 30.57], [5.29, 11.69, 28.75], [4.13, 10.99, 27.06], [-0.56, 13.64, 35.96], [5.15, 13.01, 34.14], [-0.56, 13.64, 32.35], [5.15, 13.01, 30.56], [-0.55, 13.61, 28.77], [5.18, 12.88, 26.85], [2.19, 1.97, 35.96], [1.05, 1.33, 34.14], [2.2, 1.97, 32.35], [1.05, 1.31, 30.54], [2.17, 1.96, 28.69], [1.22, 1.38, 26.03], [1.88, 9.75, 35.96], [0.74, 9.12, 34.14], [1.89, 9.75, 32.35], [0.74, 9.11, 30.57], [1.87, 9.79, 28.71], [0.71, 9.28, 26.84], [2.94, 11.7, 35.96], [1.8, 11.06, 34.14], [2.95, 11.7, 32.35], [1.8, 11.06, 30.54], [2.95, 11.71, 28.77], [2.78, 10.99, 25.12], [4.01, 13.64, 35.96], [2.87, 13.01, 34.14], [4.02, 13.64, 32.35], [2.87, 13.02, 30.52], [4.06, 13.62, 28.63], [2.94, 12.95, 26.69], [-0.1, 1.97, 35.96], [5.62, 1.33, 34.14], [-0.09, 1.97, 32.35], [5.63, 1.33, 30.56], [-0.07, 1.9, 28.8], [5.55, 1.3, 26.81], [0.97, 3.92, 35.96], [-0.17, 3.28, 34.14], [0.98, 3.91, 32.35], [-0.18, 3.28, 30.52], [0.92, 3.92, 28.67], [-0.23, 3.3, 26.71], [2.03, 5.86, 35.96], [0.89, 5.22, 34.14], [2.04, 5.86, 32.35], [0.91, 5.21, 30.56], [2.01, 5.89, 28.68], [1.01, 5.25, 26.81], [1.72, 13.64, 35.96], [0.58, 13.01, 34.14], [1.73, 13.64, 32.35], [0.59, 12.99, 30.53], [1.72, 13.61, 28.57], [0.85, 12.86, 26.34], [4.48, 1.97, 35.96], [3.33, 1.33, 34.14], [4.49, 1.97, 32.35], [3.33, 1.33, 30.53], [4.52, 1.97, 28.71], [3.41, 1.44, 26.93], [5.54, 3.92, 35.96], [4.4, 3.28, 34.14], [5.55, 3.91, 32.35], [4.4, 3.26, 30.53], [5.55, 3.91, 28.64], [4.3, 3.35, 26.92], [-0.25, 5.86, 35.96], [5.47, 5.22, 34.14], [-0.24, 5.86, 32.35], [5.45, 5.22, 30.57], [-0.24, 5.82, 28.87], [5.35, 5.23, 26.84], [0.81, 7.81, 35.96], [-0.33, 7.17, 34.14], [0.82, 7.8, 32.35], [-0.33, 7.16, 30.55], [0.8, 7.83, 28.66], [-0.4, 7.05, 26.96], [3.26, 3.92, 35.96], [2.11, 3.28, 34.14], [3.26, 3.91, 32.35], [2.11, 3.26, 30.54], [3.25, 3.92, 28.76], [2.12, 3.39, 27.03], [4.32, 5.86, 35.96], [3.18, 5.22, 34.14], [4.33, 5.86, 32.35], [3.18, 5.23, 30.54], [4.36, 5.87, 28.72], [3.19, 5.28, 26.82], [5.39, 7.81, 35.96], [4.24, 7.17, 34.14], [5.4, 7.8, 32.35], [4.25, 7.17, 30.55], [5.42, 7.8, 28.73], [4.2, 7.18, 26.98], [3.1, 7.81, 35.96], [1.96, 7.17, 34.14], [3.11, 7.8, 32.35], [1.95, 7.16, 30.53], [3.1, 7.84, 28.75], [2.07, 7.26, 26.89]], "largest_force_eV_per_A": 0.057}, "notes_on_the_results": {"known_limit": "An outer plane is only partly filled on BaAu₂O₄(110) (which keeps Au of a plane of Au₂). Such a face's bare levels may be far from a real surface's, and so may the line-up where the crystals hardly bond. The crystals have begun to react or mix, which the values include, where atoms have lost at least half of their shortest bonds to their own crystal and are bonded to the other: 5 O of BaAu₂O₄ (from Au to Be), 2 Au of BaAu₂O₄ (from O to Be) and 2 Be of Be (from Be to O). Against measurements of liquid metals on crystals with a gap, this method's works of separation did worse than predicting no change. They are those of ideal, clean faces, and can be many times the measured ones, above all on diamond, SiC and nitrides. Our DFT code often warns that a k-mesh, which is shifted off Γ, lacks the crystal's symmetry. For 107 bulk crystals with that warning, the HSE06 gaps were within 0.1 eV of VASP's. Its effect on the slabs is untested.", "warnings": ["The slab of BaAu₂O₄ carries a field, by which its levels are put 0.19 eV lower at the interface than in its middle. The values are less sure for that.", "Alone, the slab of BaAu₂O₄ has states deep in its gap, as a face that isn't fully reconstructed does. Its bare levels, the dipole and the work may therefore be far from a real surface's.", "The joined cell has rearranged, moving an atom of O in BaAu₂O₄ by 2.9 Å and an atom of Be in Be by 2.1 Å, and another search could end elsewhere.", "Alone, the slab of BaAu₂O₄ has rearranged, moving an atom of O by 2.0 Å. Its bare levels are that slab's, and the work is measured against it."]}, "run_times": ["structure search with the learned potential PET-MAD and D3 (238 atoms): 1,039 s on 16 vCPUs (AMD EPYC).", "r²SCAN+rVV10 potentials and edges of a bulk crystal in our DFT code (14 atoms): 7 s on 16 vCPUs (AMD EPYC).", "HSE06 band edges of a bulk crystal in our DFT code (14 atoms): 18 s on 16 vCPUs (Intel Xeon).", "r²SCAN+rVV10 relaxation of a slab in our DFT code, 3 runs (112 to 238 atoms): 64 to 2,667 s each on 16 vCPUs (AMD EPYC, Intel Xeon).", "r²SCAN+rVV10 single point of a slab in our DFT code (238 atoms): 429 s on 60 vCPUs (AMD EPYC).", "r²SCAN+rVV10 single point of a slab in our DFT code, 2 runs (112 to 126 atoms): 96 to 300 s each on 16 vCPUs (AMD EPYC, Intel Xeon)."]}